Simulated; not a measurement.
{"reaction": "SiCl4 + CH3SH → SiCl3SCH3 + HCl", "what": "Protolysis in the gas: the CH3S of CH3SH takes the place of Cl on Si, and that leaves with its H.", "about": "One reaction of two uncharged molecules in the gas. The first is a precursor for atomic layer or chemical vapour deposition, a fragment of one or the product of its earlier exchanges, and the other a co-reactant, etchant, by-product or radical that it may meet. Such reactions run where doses overlap, and are only analogues of those on a surface. The reaction was listed by rule, so the same pair may react faster in another way, and its molecules may never have been made. Each is taken as a monomer, though some, such as BH3 and many of Al's, dimerise. Formulas show which atoms are joined, and no multiple bonds.", "method": {"program": "PySCF 2.15.1, in Gaussian basis sets with density fitting. Elements beyond Kr have scalar-relativistic core potentials, and lighter ones no relativity.", "search": "The learned potential OrbMol-v2 searched each molecule's shapes, conformers and spins. It sought the path from random guesses with the bonds half made, and by drawing the free molecules together, and followed each saddle down on both sides. Isomers of one complex are taken to interconvert freely.", "structures": "The lowest few forms of each molecule and the lowest path's saddles were relaxed in ωB97X-D3(BJ), in def2-TZVP with def2-SVP on C and H. So were that path's intermediates, and the reactants' complex and the deepest one where the potential binds them by over 34 kJ/mol, in one whole spin. That functional also gave the harmonic vibrations (by finite differences), the dipoles, the Mayer bond orders and the Hirshfeld charges, whose free atoms are spherical, spin-restricted Hartree–Fock ones.", "energies": "Single points on those structures in def2-TZVPD, with no counterpoise correction. ωB97M-V is the main method, and each molecule has the spin that is lowest in it. Open shells are unrestricted, and so is a singlet saddle, pair's complex or molecule with a partly filled d shell, where ωB97X-D3(BJ) finds that lower. Those states were tested for stability only in that functional, from which the others start. The d⁰ molecules of Cr, Ru and Os were tested too, unless a doubt says otherwise, but are taken as open shells only where all four functionals prefer that by 8 kJ/mol or more, since exact exchange favours it. Other singlet molecules are restricted and untested. r²SCAN has no exact exchange, and usually puts barriers too low. Spin–orbit coupling is left out, but for the levels of free O, OH and halogen atoms, which are from separate first-order PBE0 runs in our DFT code.", "CCSD(T)": "On restricted Hartree–Fock orbitals with a frozen core, in def2-TZVPP, plus MP2's change on going to def2-QZVPP. It isn't extrapolated to a complete basis. Transition metals' outer s and p shells, and the d shells of Ga to Br and In to I, are correlated in these valence bases with no counterpoise correction, which overbinds their saddles and complexes (by up to 26 kJ/mol, or 39%, in a few tests in MP2).", "thermal_terms": "Ideal gases at 1 bar, of rigid rotors with unscaled harmonic vibrations, each in one conformer. The entropy of modes under about 100 cm⁻¹ is damped by Grimme's formula. All the methods share these terms.", "rates": "Transition-state theory from the free reactants over each saddle, with Eckart's tunnelling. That is in series with their meeting, as hard spheres 5 Å across, and with the products' parting, by detailed balance with such a meeting (or for a single product, with its falling apart at kT/h). They're forward rates, in the limit of high pressure, with any complex in a steady state. An error of 10 kJ/mol changes one eightfold at 300 °C. The shared entropies' error can be tenfold too, and isn't in the spread."}, "known_errors": ["Against measurements on small molecules, ωB97M-V missed three of our five marks. Its reaction enthalpies are off by 7 kJ/mol on average (8%) in 27 cases with no transition metal, which passed, and by 20 (24%) in 14 with one, which missed. Its 16 rates of abstraction are off threefold on average, which passed. Its 12 other rates are off twentyfold, and their changes between like cases by 106%, which missed. The worst are its only two of transition metals: Ti(NMe2)4 with NH3 is ten million times too slow, for no known reason, and Fe(CO)4 with H2, which changes spin, 20,000 times too fast. Its 20 activation energies are off by 7 kJ/mol (42%), which missed. In that order CCSD(T), which lacks that Ti case, is off by 6%, 16%, elevenfold, eightfold and 21%. Four more cases have no calculated rate. Nearly all the rates are of silanes and germanes, and none is of Mo, W, Ru, Rh or Ir, nor of an exchange between centres, a silylation, an addition to an oxo or a transfer of O.", "In 47 random cases with a rate, most of them small, a separate search from other random starts gave one over ten times higher in 1 (2%), by 300,000 times, and over ten times lower in 2.", "DFT refines only the potential's lowest saddle for a stage, unless that fails. "], "molecules": {"SiCl4": {"spin": "singlet", "reacting_bonds": ["Si–Cl 2.02 Å, order 1.25"], "charges_e": ["Si +0.34"], "dipole_D": 0.01, "symmetry_number": 12}, "CH3SH": {"spin": "singlet", "reacting_bonds": ["H–S 1.34 Å, order 0.98"], "dipole_D": 1.59, "symmetry_number": 1}, "SiCl3SCH3": {"spin": "singlet", "reacting_bonds": ["Si–S 2.08 Å, order 1.26"], "charges_e": ["Si +0.31"], "dipole_D": 2.03, "symmetry_number": 1}, "HCl": {"spin": "singlet", "reacting_bonds": ["H–Cl 1.28 Å, order 0.99"], "dipole_D": 1.26, "symmetry_number": 1}}, "reaction_enthalpy_at_298_K_kJ_mol": {"ωB97M-V": 25.2, "PW6B95-D3(BJ)": 23.2, "PBE0-D3(BJ)": 19.9, "r²SCAN-D4": 23.7, "CCSD(T)": 23.2, "range": "5.3 kJ/mol, 23% of their mean size", "signs": "agree"}, "of_which_zero_point_kJ_mol": -3.5, "reaction_entropy_at_298_K_J_mol_K": -2.6, "ωB97M-V_reaction_free_energy_at_1_bar_kJ_mol": {"100 °C": 26.6, "200 °C": 27.2, "300 °C": 27.9, "400 °C": 28.5}, "paths": [{"whole_spin": "singlet", "tries": 192, "path": "The lowest found. A lower one may exist.", "stages": [{"saddle_between": "the reactants' complex and the products' complex, by descents in DFT", "imaginary_mode_cm-1": "598i", "enthalpy_over_the_free_reactants_at_298_K_kJ_mol": {"ωB97M-V": 130.4, "PW6B95-D3(BJ)": 120.5, "PBE0-D3(BJ)": 107.2, "r²SCAN-D4": 109.0, "CCSD(T)": 137.7, "range": "30.5 kJ/mol, 25% of their mean size", "signs": "agree"}, "of_which_zero_point_kJ_mol": -2.4, "entropy_at_298_K_J_mol_K": -153.3, "parting": ["Si–Cl 2.60 Å, order 0.52", "H–S 1.48 Å, order 0.64"], "forming": ["Si–S 2.23 Å, order 0.89", "H–Cl 1.71 Å, order 0.32"], "charge_on_the_first_reactants_atoms_e": -0.31, "structure_Å": "Cl 0.00 0.00 0.00; Si 0.95 1.76 -0.34; Cl 2.59 1.84 -1.52; Cl 2.55 1.00 1.57; Cl -0.47 2.65 -1.59; C -0.72 2.86 1.97; H -1.52 2.90 1.23; H -0.60 1.84 2.37; H -0.92 3.57 2.79; S 0.81 3.39 1.17; H 1.78 2.51 1.86"}]}], "rates": {"°C": [100, 200, 300, 400], "log10_rate_constant_cm3_per_molecule_and_s": {"ωB97M-V": [-32.6, -28.7, -26.1, -24.2], "PW6B95-D3(BJ)": [-31.3, -27.6, -25.2, -23.5], "PBE0-D3(BJ)": [-29.4, -26.1, -24.0, -22.4], "r²SCAN-D4": [-29.7, -26.3, -24.1, -22.6], "CCSD(T)": [-33.7, -29.5, -26.8, -24.8], "range": [4.3, 3.4, 2.8, 2.4]}, "ωB97M-V_log10_chance_per_collision": [-23.2, -19.3, -16.7, -14.9], "ωB97M-V_limited_at_300_°C_by": "a saddle", "ωB97M-V_tunnelling_factor_at_the_highest_saddle": [1.3, 1.2, 1.1, 1.1]}, "run_times": ["search over shapes, conformers and spins, with the learned potential OrbMol-v2, 4 runs (2 to 9 atoms): 10 to 18 s each on 4 vCPUs (AMD EPYC, Intel Xeon).", "ωB97X-D3(BJ) relaxations and vibrations, and single points in four functionals, in PySCF, 2 runs (5 to 9 atoms): 105 to 376 s each on 8 vCPUs (AMD EPYC).", "ωB97X-D3(BJ) relaxations and vibrations, and single points in four functionals, in PySCF, 2 runs (2 to 6 atoms): 8 to 39 s each on 4 vCPUs (AMD EPYC).", "search for a reaction's path, with the learned potential OrbMol-v2, 2 runs (11 atoms): 200 to 301 s each on 16 vCPUs (AMD EPYC).", "ωB97X-D3(BJ) saddle search and vibrations, and single points in four functionals, in PySCF (11 atoms): 1,232 s on 8 vCPUs (AMD EPYC).", "CCSD(T) in a triple-zeta basis, and MP2 in that and a quadruple-zeta one, in PySCF (11 atoms): 1,472 s on 16 vCPUs (AMD EPYC).", "CCSD(T) in a triple-zeta basis, and MP2 in that and a quadruple-zeta one, in PySCF, 2 runs (5 to 9 atoms): 164 to 554 s each on 8 vCPUs (AMD EPYC).", "CCSD(T) in a triple-zeta basis, and MP2 in that and a quadruple-zeta one, in PySCF, 2 runs (2 to 6 atoms): 4 to 28 s each on 4 vCPUs (AMD EPYC)."]}